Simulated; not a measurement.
{"series": "Diffusion of P in place of Si, with one Si vacancy, along interfaces of TiSi2 (C54)", "what_changes": "the liner or cap", "about": "These values are gathered from the members' own records, and the series may have further members that aren't given here. A pair of members is compared in the methods that have both. The methods disagree on it if two put it in opposite orders, each by more than any stated margin, and it's otherwise too close to tell if one is within that margin. Signs are counted likewise. A percentage is null where the mean size is within the margin. Agreement between methods doesn't show that they're right.", "quantities": [{"quantity": "migration barrier in the easiest direction, in eV", "methods_and_checks": ["r²SCAN forms and saddles in the DFT code, from a learned potential's search, with the other methods as single points on those structures, scaled to their own lattices. They're at 0 K, with one defect in a small periodic cell. Each migration barrier counts from the lowest state in its own cell, so an interface that binds the mover can have a higher one than the crystal and still carry more. A migration barrier leaves out the cost of forming the defect. Antisites weren't sought beside a guest, while one of the host's own defects stands for any small group that was found with that atom less or more. Guests weren't tried inside the liner or cap. This sort missed its lab check, of activation energies along wires' interfaces. Differences between liners or caps were off by 0.39 eV, or 128% of their measured size. Real liners and caps are often amorphous, and ours are crystals."], "members": [{"member": "coherent interface of C54 TiSi2(001) with O-terminated α-quartz SiO2(0001)", "r²SCAN": 2.08, "PBEsol": 2.11, "RPBE": 2.06}, {"member": "coincidence interface of C54 TiSi2(001) with Si-terminated 3C-SiC(111)", "note": "The clean interface already has Ti on a site of the crystal's Si (0.8 Å from the plane) and Si on a site of the crystal's Ti (1.4 Å from the plane). Sites here are named by their atoms in the clean cell. So a guest or vacancy in such an atom's place is really on the other sublattice, and its binding includes that antisite's removal, while the other element in its place restores the crystal's order.", "r²SCAN": 1.98, "PBEsol": 1.75, "RPBE": 1.79}], "agreement": {"margin": 0.05, "all methods": {"on_each_member's_sign": {"agree": 2, "disagree": 0}, "on_each_pair's_order": {"agree": 1, "disagree": 0}}, "PBEsol against r²SCAN": {"on_each_member's_sign": {"agree": 2, "disagree": 0}, "on_each_pair's_order": {"agree": 1, "disagree": 0}, "mean_difference": -0.1, "mean_absolute_difference_as_percent_of_the_mean_size": 6.4, "mean_absolute_difference_in_changes_between_members_as_percent_of_their_mean_size": 260.0}, "RPBE against r²SCAN": {"on_each_member's_sign": {"agree": 2, "disagree": 0}, "on_each_pair's_order": {"agree": 1, "disagree": 0}, "mean_difference": -0.105, "mean_absolute_difference_as_percent_of_the_mean_size": 5.2, "mean_absolute_difference_in_changes_between_members_as_percent_of_their_mean_size": 170.0}}}, {"quantity": "segregation energy of the lowest state, in eV (negative where it's bound)", "methods_and_checks": ["r²SCAN forms and saddles in the DFT code, from a learned potential's search, with the other methods as single points on those structures, scaled to their own lattices. They're at 0 K, with one defect in a small periodic cell. Each migration barrier counts from the lowest state in its own cell, so an interface that binds the mover can have a higher one than the crystal and still carry more. A migration barrier leaves out the cost of forming the defect. Antisites weren't sought beside a guest, while one of the host's own defects stands for any small group that was found with that atom less or more. Guests weren't tried inside the liner or cap. This sort missed its lab check, of activation energies along wires' interfaces. Differences between liners or caps were off by 0.39 eV, or 128% of their measured size. Real liners and caps are often amorphous, and ours are crystals. "], "members": [{"member": "coherent interface of C54 TiSi2(001) with O-terminated α-quartz SiO2(0001)", "r²SCAN": -2.65, "PBEsol": -2.81, "RPBE": -2.68}, {"member": "coincidence interface of C54 TiSi2(001) with Si-terminated 3C-SiC(111)", "note": "The clean interface already has Ti on a site of the crystal's Si (0.8 Å from the plane) and Si on a site of the crystal's Ti (1.4 Å from the plane). Sites here are named by their atoms in the clean cell. So a guest or vacancy in such an atom's place is really on the other sublattice, and its binding includes that antisite's removal, while the other element in its place restores the crystal's order.", "r²SCAN": -2.23, "PBEsol": -1.94, "RPBE": -1.97}], "agreement": {"margin": 0.05, "all methods": {"on_each_member's_sign": {"agree": 2, "disagree": 0}, "on_each_pair's_order": {"agree": 1, "disagree": 0}}, "PBEsol against r²SCAN": {"on_each_member's_sign": {"agree": 2, "disagree": 0}, "on_each_pair's_order": {"agree": 1, "disagree": 0}, "mean_difference": 0.065, "mean_absolute_difference_as_percent_of_the_mean_size": 9.2, "mean_absolute_difference_in_changes_between_members_as_percent_of_their_mean_size": 107.1}, "RPBE against r²SCAN": {"on_each_member's_sign": {"agree": 2, "disagree": 0}, "on_each_pair's_order": {"agree": 1, "disagree": 0}, "mean_difference": 0.115, "mean_absolute_difference_as_percent_of_the_mean_size": 5.9, "mean_absolute_difference_in_changes_between_members_as_percent_of_their_mean_size": 69.0}}}, {"quantity": "migration barrier in the easiest direction less the perfect crystal's, in eV", "methods_and_checks": ["r²SCAN forms and saddles in the DFT code, from a learned potential's search, with the other methods as single points on those structures, scaled to their own lattices. They're at 0 K, with one defect in a small periodic cell. Each migration barrier counts from the lowest state in its own cell, so an interface that binds the mover can have a higher one than the crystal and still carry more. A migration barrier leaves out the cost of forming the defect. Antisites weren't sought beside a guest, while one of the host's own defects stands for any small group that was found with that atom less or more. Guests weren't tried inside the liner or cap. This sort missed its lab check, of activation energies along wires' interfaces. Differences between liners or caps were off by 0.39 eV, or 128% of their measured size. Real liners and caps are often amorphous, and ours are crystals."], "members": [{"member": "coherent interface of C54 TiSi2(001) with O-terminated α-quartz SiO2(0001)", "r²SCAN": 1.47, "PBEsol": 1.44, "RPBE": 1.46}, {"member": "coincidence interface of C54 TiSi2(001) with Si-terminated 3C-SiC(111)", "note": "The clean interface already has Ti on a site of the crystal's Si (0.8 Å from the plane) and Si on a site of the crystal's Ti (1.4 Å from the plane). Sites here are named by their atoms in the clean cell. So a guest or vacancy in such an atom's place is really on the other sublattice, and its binding includes that antisite's removal, while the other element in its place restores the crystal's order.", "r²SCAN": 1.37, "PBEsol": 1.08, "RPBE": 1.18}], "agreement": {"margin": 0.05, "all methods": {"on_each_member's_sign": {"agree": 2, "disagree": 0}, "on_each_pair's_order": {"agree": 1, "disagree": 0}}, "PBEsol against r²SCAN": {"on_each_member's_sign": {"agree": 2, "disagree": 0}, "on_each_pair's_order": {"agree": 1, "disagree": 0}, "mean_difference": -0.16, "mean_absolute_difference_as_percent_of_the_mean_size": 11.3, "mean_absolute_difference_in_changes_between_members_as_percent_of_their_mean_size": 260.0}, "RPBE against r²SCAN": {"on_each_member's_sign": {"agree": 2, "disagree": 0}, "on_each_pair's_order": {"agree": 1, "disagree": 0}, "mean_difference": -0.1, "mean_absolute_difference_as_percent_of_the_mean_size": 7.0, "mean_absolute_difference_in_changes_between_members_as_percent_of_their_mean_size": 180.0}}}, {"quantity": "activation energy of that mover's dilute flux in the easiest direction less the perfect crystal's, in eV (with the segregation energy counted)", "methods_and_checks": ["r²SCAN forms and saddles in the DFT code, from a learned potential's search, with the other methods as single points on those structures, scaled to their own lattices. They're at 0 K, with one defect in a small periodic cell. Each migration barrier counts from the lowest state in its own cell, so an interface that binds the mover can have a higher one than the crystal and still carry more. A migration barrier leaves out the cost of forming the defect. Antisites weren't sought beside a guest, while one of the host's own defects stands for any small group that was found with that atom less or more. Guests weren't tried inside the liner or cap. This sort missed its lab check, of activation energies along wires' interfaces. Differences between liners or caps were off by 0.39 eV, or 128% of their measured size. Real liners and caps are often amorphous, and ours are crystals. "], "members": [{"member": "coherent interface of C54 TiSi2(001) with O-terminated α-quartz SiO2(0001)", "r²SCAN": -1.18, "PBEsol": -1.36, "RPBE": -1.22}, {"member": "coincidence interface of C54 TiSi2(001) with Si-terminated 3C-SiC(111)", "note": "The clean interface already has Ti on a site of the crystal's Si (0.8 Å from the plane) and Si on a site of the crystal's Ti (1.4 Å from the plane). Sites here are named by their atoms in the clean cell. So a guest or vacancy in such an atom's place is really on the other sublattice, and its binding includes that antisite's removal, while the other element in its place restores the crystal's order.", "r²SCAN": -0.86, "PBEsol": -0.85, "RPBE": -0.79}], "agreement": {"margin": 0.05, "all methods": {"on_each_member's_sign": {"agree": 2, "disagree": 0}, "on_each_pair's_order": {"agree": 1, "disagree": 0}}, "PBEsol against r²SCAN": {"on_each_member's_sign": {"agree": 2, "disagree": 0}, "on_each_pair's_order": {"agree": 1, "disagree": 0}, "mean_difference": -0.085, "mean_absolute_difference_as_percent_of_the_mean_size": 9.3, "mean_absolute_difference_in_changes_between_members_as_percent_of_their_mean_size": 59.4}, "RPBE against r²SCAN": {"on_each_member's_sign": {"agree": 2, "disagree": 0}, "on_each_pair's_order": {"agree": 1, "disagree": 0}, "mean_difference": 0.015, "mean_absolute_difference_as_percent_of_the_mean_size": 5.4, "mean_absolute_difference_in_changes_between_members_as_percent_of_their_mean_size": 34.4}}}]}